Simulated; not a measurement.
{"formula": "VPd11", "space_group": "Cmmm", "property": "a calculation that gave no result", "of": {"calculation": "the spins' linear response", "settings": {"transition": "Curie", "functional": "r2SCAN"}}, "method": {"name": "the spins' linear response, for the crystal as relaxed in r²SCAN", "program": "dft"}, "caution": "The crystal's structure or ground state is in some doubt; see the notes after the results.", "structure": {"cell": {"a": 3.862, "b": 11.693, "c": 7.816}, "sites": [["V", "2a", 0, 0, 0], ["Pd", "2d", 0, 0, 0.5], ["Pd", "4i", 0, 0.338, 0], ["Pd", "4j", 0, 0.3336, 0.5], ["Pd", "4l", 0, 0.5, 0.2405], ["Pd", "8n", 0, 0.1644, 0.2439]], "relaxed_in": "r²SCAN", "starting_structure": "a guess, made by putting other elements into another crystal's structure, and relaxing or resizing it with learned potentials"}, "ground_state": {"method": "r²SCAN", "program": "dft", "energy_above_hull_meV_per_atom": 1, "magnetic_order": "ferrimagnetic", "kind_of_order_is_decided_in_this_method": false}, "notes_on_the_results": {"notes": ["The calculation in r²SCAN gave no ordering temperature. The response couldn't be completed, as happens where a moment dies on the finer mesh or the state is unstable, so there are no values.", "The remaining notes are on the crystal's structure and ground state.", "The magnetic order is undecided, since the lowest states are too close to rank with confidence. DFT often gives a metal weak moments that the real one lacks, so this one's may not be real."]}, "run_times": {"this_calculation": ["r²SCAN single point (12 atoms, 96 k-points, spin-polarised, light settings): 22 s on 4 vCPUs (AMD EPYC).", "r²SCAN single point with exchange couplings, stopped by an error (12 atoms, 756 k-points, spin-polarised): 3.2 min on 16 vCPUs (Intel Xeon).", "Together these used 53 vCPU-minutes."]}}